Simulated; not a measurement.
{"title": "Ordered monolayers of R–SH (R = 12,12,12-trifluorododecyl) on bare Ni(111)", "method": "Plane-wave PAW DFT in VASP 6.6.1, at 0 K with no vibrations. rev-vdW-DF2 relaxed the structures, and r²SCAN+rVV10, optB88-vdW and BEEF-vdW are single points on those. The three vdW-DFs use VASP's recommended PAW datasets at 500 eV, and r²SCAN+rVV10 harder ones at 600 eV. The single points have real-space projectors, a dipole correction and on a metal a finer mesh of k-points than the relaxations. Smearing is Gaussian, of 0.15 eV on a metal and otherwise 0.03, and energies are extrapolated to none. At each density, rigid molecules with extended chains were packed from random starts, the learned potential PET-MAD-S with D3 relaxed and varied the best of those, and DFT relaxed the lowest few. The free molecule is the lowest of up to four conformers, with its chain extended. The face is a ferromagnet, with collinear spins.", "known_errors": "This kind of calculation missed our marks against measured monolayers, each of which was compared at its measured density, or else at the one with the lowest energy per molecule. For 33 layers the change of work function was off by 0.5 to 0.6 eV (69 to 87%, by the functional), mostly too negative, which is about as poor as guessing one value. Only 8 of those were measured from a clean face, and there rev-vdW-DF2 was off by 0.4 eV (56%). The tilts of 22 were off by 23° (109%), mostly too large. The thicknesses of 13 were off by 18%, and the densities of 18 by 19%, both mostly too small. The energies are unchecked. A second, harder search of 55 random layers found a packing over 0.1 eV lower for 3 of them, by up to 0.3 eV (16%). It moved their changes of work function, which depend strongly on the packing, by about 0.14 eV (12%) on average, and by up to 1.6 eV. Finer k-points moved 16 layers' energies by at most 0.02 eV (0.3% on average). The layer is a perfect crystal with at most three molecules in its cell, on a flat face. So small a cell can space the heads unevenly, which overstates a layer's crowding. A real layer has disordered chains, domains and pinholes, and may rebuild the face, as thiolates do on Cu, Ag and Au by binding adatoms. The search started from the stated form of the head, with acidic protons free to move, so another form may be lower. No barrier to forming the layer, or to its falling apart, was calculated. The energies leave out the entropy that a gas loses on binding, and any solvent, so they don't by themselves say which density forms. ", "face": {"name": "bare Ni(111)", "made": "The slab was cut from the bulk crystal, with 4 atomic layers. The lowest 2 are held at the bulk's places. It keeps the lattice constants of r²SCAN+rVV10, and was relaxed again in each layer's own cell."}, "molecule": {"formula": "C₁₂H₂₃F₃S", "smiles": "SCCCCCCCCCCCC(F)(F)F", "R": "12,12,12-trifluorododecyl"}, "equation": "R–SH → RS* + ½ H₂", "notation": "* marks what is on the face, and a negative energy is downhill from the clean face and the gas. A tilt is from the face's normal, and the thickness runs from the clean face's highest atom to each molecule's highest, both other than H, and is averaged over the cell's molecules. The change of work function is that of the vacuum level over the face, against that under the slab. The change of moment is the whole cell's spin less the clean slab's, and is uncertain by about 0.2 μB, a third of a thiolate's.", "layers": [{"molecules_per_nm²": 4.81, "area_per_molecule_Å²": 20.8, "molecules_in_the_cell": 1, "k_points": "10×10, and 7×7 in r²SCAN+rVV10", "energy_of_the_equation_per_molecule_eV": {"rev-vdW-DF2": -2.63, "r²SCAN+rVV10": -2.81, "optB88-vdW": -3.03, "BEEF-vdW": -1.95}, "energy_per_area_in_rev-vdW-DF2_eV_per_nm²": -12.6, "change_of_work_function_eV": {"rev-vdW-DF2": -0.2, "r²SCAN+rVV10": -0.04, "optB88-vdW": -0.16, "BEEF-vdW": 0.0}, "change_of_moment_per_molecule_μB": {"rev-vdW-DF2": -0.5, "r²SCAN+rVV10": -0.4, "optB88-vdW": -0.5, "BEEF-vdW": -0.4}, "work_function_of_the_clean_slab_eV": {"rev-vdW-DF2": 5.38, "r²SCAN+rVV10": 5.0, "optB88-vdW": 5.39, "BEEF-vdW": 5.28}, "tilt_of_each_tail_degrees": [34], "thickness_Å": 15.8, "gauche_bonds_within_the_cell's_tails": 0, "each_molecule's_bonds_to_the_face_Å": ["S–Ni 2.16, S–Ni 2.17, S–Ni 2.38"], "packings_relaxed_with_the_potential": 56, "DFT's_other_packings_above_it_eV_per_molecule": [0.05, 0.09]}, {"molecules_per_nm²": 3.85, "area_per_molecule_Å²": 26.0, "molecules_in_the_cell": 1, "k_points": "7×10, and 5×8 in r²SCAN+rVV10", "energy_of_the_equation_per_molecule_eV": {"rev-vdW-DF2": -2.6, "r²SCAN+rVV10": -2.84, "optB88-vdW": -3.0, "BEEF-vdW": -1.71}, "energy_per_area_in_rev-vdW-DF2_eV_per_nm²": -10.0, "change_of_work_function_eV": {"rev-vdW-DF2": -0.01, "r²SCAN+rVV10": 0.11, "optB88-vdW": 0.03, "BEEF-vdW": 0.17}, "change_of_moment_per_molecule_μB": {"rev-vdW-DF2": -0.3, "r²SCAN+rVV10": -0.2, "optB88-vdW": -0.3, "BEEF-vdW": -0.2}, "work_function_of_the_clean_slab_eV": {"rev-vdW-DF2": 5.37, "r²SCAN+rVV10": 5.0, "optB88-vdW": 5.39, "BEEF-vdW": 5.28}, "tilt_of_each_tail_degrees": [51], "thickness_Å": 12.5, "gauche_bonds_within_the_cell's_tails": 0, "each_molecule's_bonds_to_the_face_Å": ["S–Ni 2.17, S–Ni 2.18"], "packings_relaxed_with_the_potential": 59, "DFT's_other_packings_above_it_eV_per_molecule": [0.05, 0.13]}, {"molecules_per_nm²": 3.21, "area_per_molecule_Å²": 31.2, "molecules_in_the_cell": 1, "k_points": "7×9, and 5×6 in r²SCAN+rVV10", "energy_of_the_equation_per_molecule_eV": {"rev-vdW-DF2": -2.7, "r²SCAN+rVV10": -2.87, "optB88-vdW": -3.05, "BEEF-vdW": -2.02}, "energy_per_area_in_rev-vdW-DF2_eV_per_nm²": -8.7, "change_of_work_function_eV": {"rev-vdW-DF2": -1.02, "r²SCAN+rVV10": -0.94, "optB88-vdW": -0.97, "BEEF-vdW": -0.86}, "change_of_moment_per_molecule_μB": {"rev-vdW-DF2": -0.7, "r²SCAN+rVV10": -0.4, "optB88-vdW": -0.7, "BEEF-vdW": -0.6}, "work_function_of_the_clean_slab_eV": {"rev-vdW-DF2": 5.38, "r²SCAN+rVV10": 5.02, "optB88-vdW": 5.38, "BEEF-vdW": 5.28}, "tilt_of_each_tail_degrees": [56], "thickness_Å": 11.7, "gauche_bonds_within_the_cell's_tails": 0, "each_molecule's_bonds_to_the_face_Å": ["S–Ni 2.16, S–Ni 2.21, S–Ni 2.22"], "packings_relaxed_with_the_potential": 73, "DFT's_other_packings_above_it_eV_per_molecule": [0.01, 0.15]}], "between_the_densities": {"molecules_per_nm²_with_the_lowest_energy_per_molecule": {"rev-vdW-DF2": 3.21, "r²SCAN+rVV10": 3.21, "optB88-vdW": 3.21, "BEEF-vdW": 3.21}, "one_density_is_within_0.05_eV_of_the_lowest_in_every_method": true, "energy_of_each_added_molecule_eV": {"from 3.21 to 3.85 per nm²": {"rev-vdW-DF2": -2.1, "r²SCAN+rVV10": -2.7, "optB88-vdW": -2.7, "BEEF-vdW": -0.2}, "from 3.85 to 4.81 per nm²": {"rev-vdW-DF2": -2.7, "r²SCAN+rVV10": -2.7, "optB88-vdW": -3.1, "BEEF-vdW": -2.9}}, "note": "An added molecule's energy is a small difference between two layers, which magnifies their errors several times."}, "structure_of_one_layer": {"molecules_per_nm²": 3.85, "cell_Å": [[-6.126, 2.122, 0.0], [0.0, -4.244, 0.0], [0.0, 0.0, 42.0]], "atoms_Å": ["Ni -1.23 -0.71 1.00 held", "Ni 0.00 -1.41 3.00 held", "Ni -4.90 -0.01 5.01", "Ni -3.70 -0.72 7.00", "Ni -2.45 -2.83 1.00 held", "Ni -1.23 -3.54 3.00 held", "Ni -6.13 2.12 5.02", "Ni -4.91 1.41 7.00", "Ni -4.90 1.41 1.00 held", "Ni -3.68 0.71 3.00 held", "Ni -2.45 0.01 5.02", "Ni -1.21 -0.71 7.09", "Ni 0.00 -2.83 1.00 held", "Ni -4.90 -1.41 3.00 held", "Ni -3.66 -2.13 5.03", "Ni -2.49 -2.83 7.12", "Ni -3.68 -0.71 1.00 held", "Ni -2.45 -1.41 3.00 held", "Ni -1.24 -2.11 5.04", "Ni -6.11 -0.70 7.00", "S -1.87 -3.94 8.89", "C -0.53 -3.05 9.82", "C 0.46 -3.97 10.51", "C 1.50 -3.16 11.30", "C 2.50 -4.03 12.05", "C 3.52 -3.21 12.83", "C 4.53 -4.05 13.61", "C 5.55 -3.22 14.39", "C 6.53 -4.05 15.21", "C 7.55 -3.21 15.97", "C 8.46 -4.04 16.88", "C 9.41 -3.15 17.68", "C 10.36 -3.91 18.56", "F 11.22 -3.10 19.24", "F 9.72 -4.67 19.50", "F 11.16 -4.77 17.83", "H -1.07 -2.41 10.54", "H 0.00 -2.36 9.13", "H 0.98 -4.58 9.75", "H -0.07 -4.67 11.18", "H 2.04 -2.50 10.60", "H 0.98 -2.50 12.02", "H 1.97 -4.71 12.74", "H 3.02 -4.69 11.33", "H 2.99 -2.54 13.54", "H 4.06 -2.54 12.14", "H 3.99 -4.71 14.31", "H 5.06 -4.73 12.92", "H 6.10 -2.57 13.68", "H 5.01 -2.53 15.07", "H 5.97 -4.67 15.93", "H 7.06 -4.76 14.54", "H 7.02 -2.46 16.58", "H 8.17 -2.64 15.25", "H 7.84 -4.63 17.57", "H 9.04 -4.75 16.27", "H 10.02 -2.52 17.02", "H 8.84 -2.47 18.34"]}, "run_times": ["rev-vdW-DF2 relaxation of a molecule in VASP, with the learned potential PET-MAD-S choosing the steps, 2 runs (39 atoms): 361 to 436 s each on 32 vCPUs (AMD EPYC).", "single points of a molecule in VASP, in rev-vdW-DF2, optB88-vdW, BEEF-vdW (39 atoms): 687 s on 32 vCPUs (AMD EPYC).", "single points of a molecule in VASP, in r²SCAN+rVV10 (39 atoms): 349 s on 32 vCPUs (AMD EPYC).", "rev-vdW-DF2 relaxation of a molecule in VASP, with the learned potential PET-MAD-S choosing the steps (2 atoms): 160 s on 8 vCPUs (AMD EPYC).", "single points of a molecule in VASP, in rev-vdW-DF2, optB88-vdW, BEEF-vdW (2 atoms): 206 s on 8 vCPUs (AMD EPYC).", "single points of a molecule in VASP, in r²SCAN+rVV10 (2 atoms): 183 s on 8 vCPUs (AMD EPYC).", "search over packings with the learned potential PET-MAD-S and D3, 3 runs (54 to 62 atoms): 205 to 330 s each on 16 vCPUs (AMD EPYC).", "rev-vdW-DF2 relaxation in VASP, with the learned potential PET-MAD-S choosing the steps, 9 runs (54 to 62 atoms): 3,650 to 15,382 s each on 32 vCPUs (AMD EPYC).", "rev-vdW-DF2 relaxation in VASP, with the learned potential PET-MAD-S choosing the steps, 8 runs (16 to 24 atoms): 1,470 to 2,509 s each on 16 vCPUs (AMD EPYC).", "single points in VASP, in rev-vdW-DF2, optB88-vdW, BEEF-vdW, with spin, 10 runs (16 to 62 atoms): 2,346 to 7,989 s each on 32 vCPUs (AMD EPYC, Intel Xeon).", "single points in VASP, in r²SCAN+rVV10, with spin, 6 runs (16 to 62 atoms): 5,152 to 26,586 s each on 32 vCPUs (AMD EPYC, Intel Xeon)."]}